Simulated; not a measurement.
{"formula": "LuAc2SbO7", "space_group": "Imma", "property": "band gap", "method": {"name": "HSE06, without phonons or spin–orbit coupling, but for the values that name the coupling", "program": "dft", "known_error": "In our tests on crystals other than halides to which it gave 4 to 6 eV, HSE06 missed 14 measured band gaps by 0.4 eV on average, nearly always too narrow, and 28 edges of absorption by as much, either way."}, "notes": ["The change that spin–orbit coupling makes to the gap is from HSE06 made self-consistent with it.", "Coordinates of k are in the reciprocal axes of the conventional cell."], "structure": {"cell": {"a": 7.771, "b": 7.819, "c": 11.013}, "sites": [["Lu", "4c", 0.25, 0.25, 0.25], ["Ac", "4a", 0, 0, 0], ["Ac", "4d", 0.25, 0.25, 0.75], ["Sb", "4b", 0, 0, 0.5], ["O", "4e", 0, 0.25, 0.1542], ["O", "4e", 0, 0.25, 0.5605], ["O", "4e", 0, 0.25, 0.8723], ["O", "16j", 0.1868, 0.0338, 0.378]], "relaxed_in": "r²SCAN", "starting_structure": "a guess, made by putting other elements into another crystal's structure, and relaxing or resizing it with learned potentials"}, "values": {"band_gap_eV": 4.01, "gap_type": "indirect", "valence_top_at": "zone-boundary point k = (0, 0, 1)", "conduction_bottom_at": "Γ", "least_direct_gap_eV": 4.14, "least_direct_gap_at": "Γ", "band_gap_with_spin_orbit_eV": 3.99, "gap_type_with_spin_orbit": "direct, or nearly so", "least_direct_gap_with_spin_orbit_eV": 3.99}, "ground_state": {"method": "r²SCAN", "program": "dft", "energy_above_hull_meV_per_atom": 0, "band_gap_eV": 2.86, "band_gap_with_spin_orbit_eV": 2.76, "magnetic_order": "none"}, "run_times": {"this_property": ["HSE06 single point with band energies (22 atoms, 3×3×3 k-mesh, bands at 4 k-points): 36 s on 32 vCPUs (Intel Xeon).", "HSE06 single point (22 atoms, 16 k-points): 18 s on 16 vCPUs (Intel Xeon).", "HSE06+SOC single point (22 atoms, 16 k-points): 5.4 min on 32 vCPUs (Intel Xeon).", "Together these used 3.3 vCPU-hours."]}}